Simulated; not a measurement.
{"formula": "Ta5Si", "space_group": "Cmmm", "property": "plasma frequency and Fermi velocity", "method": {"name": "r²SCAN", "program": "The DFT code and BoltzTraP2 26.3.1", "known_error": "In our tests on 28 metals, its plasma frequencies missed the measured ones by 13% in the median and were mostly too high, most of all in the magnets Fe and FeSn, at 1.7 and 2.6 times the measured."}, "notes": ["BoltzTraP2 interpolated the bands from 822 irreducible k-points. The sums over the Fermi surface are at 300 K, without spin–orbit coupling. The plasma frequency is Drude's, unscreened. All electrons are taken to have one mean free path λ, which isn't calculated. Correlations that make electrons heavier are left out."], "structure": {"cell": {"a": 4.441, "b": 13.338, "c": 3.486}, "sites": [["Ta", "2a", 0, 0, 0], ["Ta", "4i", 0, 0.3383, 0], ["Ta", "4j", 0, 0.161, 0.5], ["Si", "2c", 0.5, 0, 0.5]], "relaxed_in": "r²SCAN", "starting_structure": "a guess, made by putting other elements into a known structure and scaling its cell"}, "values": {"plasma_frequency_eV": 3.74, "rms_fermi_velocity_1e5_m_per_s": 4.2, "resistivity_times_mean_free_path_1e-16_ohm_m2": 15.6, "lowest_plasma_frequency_eV": 3.2, "highest_plasma_frequency_eV": 4.17, "resistivity_times_mean_free_path_along_best_axis_1e-16_ohm_m2": 12.9, "resistivity_times_mean_free_path_along_worst_axis_1e-16_ohm_m2": 19.8}, "ground_state": {"method": "r²SCAN", "program": "dft", "energy_above_hull_meV_per_atom": 163, "magnetic_order": "none"}, "notes_on_the_results": {"notes": ["The plasma frequency is 4.17 eV along c, 3.79 along a and 3.20 along b, with a root mean square of 3.74.", "The resistivity times λ is 12.9 × 10⁻¹⁶ Ω m² along c, 15.5 along a and 19.8 along b, with a harmonic mean of 15.6."]}, "run_times": {"this_property": ["r²SCAN single point with band energies (6 atoms, 432 k-points, bands at 136 k-points): 12 s on 4 vCPUs (AMD EPYC).", "r²SCAN single point with band energies, 4 runs (6 atoms, 432 k-points): from 7 s (bands at 336 k-points) to 9 s (bands at 822 k-points) on 16 vCPUs (AMD EPYC), summing to 30 s.", "BoltzTraP2, band interpolation and Boltzmann transport, 3 runs (6 atoms, 5 bands): from 3 s (136 irreducible k-points) to 4 s (822 irreducible k-points) on 4 vCPUs (AMD EPYC), summing to 10 s.", "Together these used 9.5 vCPU-minutes."]}}